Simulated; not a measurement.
{"property": "ideal tensile strength", "host": "ZrN", "host_structure": "rock-salt", "load": "tension along [1 0 0]", "hydrostatic_pressure_GPa": 4, "series": ["The ideal strength of rock-salt ZrN in tension along [1 0 0], by pressure"], "definition": "The crystal is stretched along [1 0 0], which is z, with its atoms and the other five stresses relaxed. The x axis is along [0 1 0]. The pressure, which is negative in tension, is applied first and kept. Strains are from that state, and stresses are beyond it. The ideal strength is the first peak of the true stress against the engineering strain, along a path that keeps the cell's periodicity and the symmetry that the load leaves. It is an upper bound for a crystal with no defects, and real ones usually fail far below it.", "method": "r²SCAN, PBEsol and RPBE each relaxed the crystal and followed its own path, in VASP 6.6.1 (a patched build), in a cell of 2 atoms with 5,832 k-points and Methfessel–Paxton smearing of 0.2 eV. All values are from plane waves to 600 eV and the PAW datasets Zr_sv_GW and N_GW_new. Stresses were corrected for the basis's Pulay stress. An optimiser of ours relaxed whatever the load's symmetry leaves free, until what was left should change the stress by about 1% or 0.02 GPa, though a point, even the peak, can be some 6% high where the crystal is about to give way. The highest point was then nudged, within that symmetry, and relaxed again more tightly. A fall of under 2% or 0.12 GPa isn't counted as a peak. The peak is the highest calculated point, so its strain can be off by half a step, and its stress can be about 2% low. The runs had no spin, and at the highest stress a start from parallel moments found no lower state. r²SCAN's path was tested near its highest stress, and further back if it was unstable there. The test took the phonons by finite displacements (Phonopy), at the 16 wavevectors of a supercell of 32 atoms with 216 k-points, and long waves in every direction from the elastic constants under that stress. It misses instabilities at other wavevectors, and any that has healed by that strain. Wavevectors are in the conventional cell's reciprocal vectors. There is no spin–orbit coupling, zero-point motion or temperature.", "known_errors": "Values of this sort haven't been checked against measurements. In a sample of cases, a finer k-mesh with less smearing moved most peaks by under 1%, but several metals' by up to 7%. Where a curve pauses, the mesh can also decide whether that pause counts as the first peak, and so change the value severalfold. Single points in a second code, our DFT code, on the same structures gave most peak stresses within 2%, and all over 1 GPa within 6%. A metal's first slope is less certain than its peak. ", "peak_stress_GPa": {"r2SCAN": 33.1, "PBEsol": 34.6, "RPBE": 28.5}, "agreement": "The methods span 6.1 GPa, or 19% of their mean size.", "strain_at_the_peak_percent": {"r2SCAN": 12.5, "PBEsol": 12.5, "RPBE": 12.5}, "how_the_path_ends": {"r2SCAN, PBEsol and RPBE": "The stress passes through a smooth peak."}, "earlier_instability": "In r²SCAN the path becomes unstable at about 9.5% strain and 30.9 GPa, which is 93% of its highest stress, by a soft phonon at q = (1, 0, 0). Beyond that the crystal would leave this path. It may fail there, or turn into a less symmetric form that carries more, which wasn't followed.", "unstrained_crystal": {"space_group": "Fm-3m (225)", "conventional_cell_to_which_the_indices_refer": {"r2SCAN": {"a_ang": 4.564}, "PBEsol": {"a_ang": 4.531}, "RPBE": {"a_ang": 4.594}}, "structure_r2SCAN": {"cell_ang": [[2.282, 2.282, 0.0], [0.0, 2.282, 2.282], [2.282, 0.0, 2.282]], "atoms_ang": ["Zr 0.000 0.000 0.000", "N 2.282 2.282 2.282"]}}, "path_r2SCAN": {"columns": ["strain_percent", "stress_GPa", "enthalpy_meV_per_atom", "volume_change_percent", "strain_along_x_percent", "strain_along_y_percent", "the_Zr–N_bond_that_stretches_most_ang"], "rows": ["0.0 | 0.01 | 0.0 | 0.0 | 0.0 | 0.0 | 2.282", "1.0 | 5.06 | 1.9 | 0.6 | -0.2 | -0.2 | 2.305", "2.5 | 11.7 | 11.2 | 1.6 | -0.4 | -0.4 | 2.339", "5.0 | 20.7 | 41.3 | 3.4 | -0.8 | -0.8 | 2.396", "7.5 | 27.1 | 84.9 | 5.1 | -1.1 | -1.1 | 2.453", "10.0 | 31.7 | 138.4 | 6.9 | -1.4 | -1.4 | 2.51", "12.5 | 33.1 | 197.1 | 8.6 | -1.7 | -1.7 | 2.567", "15.0 | 32.6 | 255.8 | 10.3 | -2.1 | -2.1 | 2.624", "17.5 | 31.7 | 313.0 | 11.9 | -2.4 | -2.4 | 2.681"]}, "tests_of_stability_r2SCAN": {"columns": ["strain_percent", "lowest_phonon", "stiffness_of_the_softest_long_wave_GPa"], "rows": ["7.5 | 2.35 THz at q = (0.5, 0, -0.5) | 95.5", "10.0 | 1.79i THz at q = (1, 0, 0) | 73.8", "12.5 | 6.97i THz at q = (1, 0, 0) | 12.6"]}, "path_PBEsol_strain_percent_and_stress_GPa": "0.0 0.0; 1.0 5.38; 2.5 12.5; 5.0 22.0; 7.5 28.9; 10.0 33.5; 12.5 34.6; 15.0 34.1; 17.5 33.1", "path_RPBE_strain_percent_and_stress_GPa": "0.0 0.0; 1.0 4.56; 2.5 10.6; 5.0 18.6; 7.5 24.4; 10.0 27.9; 12.5 28.5; 15.0 27.9", "at_the_highest_stress_r2SCAN": {"space_group": "I4/mmm (139)", "stresses_xx_yy_zz_yz_xz_xy_GPa_tension_positive": [-0.01, -0.01, 33.1, 0.0, 0.0, 0.0], "bonds_in_the_cell_with_their_lengths_unstrained_and_here_ang": ["2 Zr–N: 2.28 to 2.57", "4 Zr–N: 2.28 to 2.24"], "structure": {"cell_ang": [[2.242, 2.242, 0.0], [0.0, 2.242, 2.567], [2.242, 0.0, 2.567]], "atoms_ang": ["Zr 0.000 0.000 0.000", "N 2.242 2.242 2.567"]}}, "run_times": ["r²SCAN relaxation of the crystal, in VASP, 2 runs (2 atoms): 44 to 193 s each on 16 vCPUs (AMD EPYC).", "r²SCAN relaxations along the path, in VASP (2 atoms): 571 s on 16 vCPUs (AMD EPYC).", "r²SCAN single point at the peak, and a trial of moments, in VASP (2 atoms): 145 s on 16 vCPUs (AMD EPYC).", "r²SCAN phonons and stiffness of the unstrained crystal, in VASP (32 atoms): 1,596 s on 32 vCPUs (AMD EPYC).", "r²SCAN phonons and stiffness of the strained crystal, in VASP, 3 runs (32 atoms): 1,751 to 2,891 s each on 32 vCPUs (AMD EPYC, Intel Xeon).", "PBEsol relaxation of the crystal, in VASP (2 atoms): 25 s on 16 vCPUs (AMD EPYC).", "PBEsol relaxations along the path, in VASP (2 atoms): 248 s on 16 vCPUs (AMD EPYC).", "RPBE relaxation of the crystal, in VASP (2 atoms): 31 s on 16 vCPUs (AMD EPYC).", "RPBE relaxations along the path, in VASP (2 atoms): 199 s on 16 vCPUs (AMD EPYC)."]}